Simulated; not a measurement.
{"material": "Cmcm TiSi₂(010) on P4mm PbTiO₃(100)", "family": "metals on semiconductors and insulators", "design": {"substrate": "PbTiO3", "film": "TiSi2 Cmcm", "fit": 1}, "method": "One abrupt interface between two stoichiometric slabs in vacuum, at 0 K, with the film strained to the substrate. Indices are on the axes of each space group's standard setting. Each crystal was relaxed beforehand in r²SCAN+rVV10 in VASP. The learned potential PET-MAD ranked its faces and endings, and with D3 chose the arrangement, and but for magnetic metals and some other magnets set the film's thinning and inner displacements and each slab's far face, which DFT holds as they are. r²SCAN+rVV10 in our DFT code (PAW, 480 eV, dipole correction) relaxed up to 6 Å on each side of the interface, and the same atoms of each slab alone, for up to three pairs of endings. The values are those of the pair with the highest work of separation less the cost of its two cuts, which is the potential's less what the bare slabs gain in DFT. Band edges are those of the unstrained bulk crystals in HSE06, plus any spin–orbit shift from r²SCAN in VASP, lined up by the atoms' potentials in each slab's middle, and followed to the interface along any field there.", "check_against_measurements": {"summary": "The barriers were compared with published measurements on 249 pairs, whatever face was measured and with a pair's two barriers related by its measured gap, and were 0.45 eV off for electrons and 0.53 for holes (root mean square), with the largest misses on wide gaps. Their differences between two substrates under one metal beat predicting none, though for electrons only narrowly without the gaps of over 5 eV, but those between two metals on one substrate didn't: they were 0.44 eV off against 0.38, though 70% of those measured at 0.2 eV or more had the right sign. The works were compared with those of 62 pairs, mostly from liquid drops on ceramics or glass and then raised by 28% (the median by which the solid metals' calculated surface energies exceed their liquids' measured surface tensions), and were 0.76 J/m² too high on average, most of all on nitrides, SiC and diamond, and their differences were worse than predicting none (1.04 against 0.54 J/m²). The dipole is unchecked. Where two metals' barriers were calculated to differ by 0.65 eV or more, the measured difference was typically a third of that, so a ranking of metals is the calculation's, and may not hold in real contacts. The 25 electron barriers that were calculated at 0.6 eV or less, with 1.5 eV or more for holes, were 0.5 eV too low on average. About a fifth of the library was added after this comparison: most of its magnets, ordered alloys and semimetals, every crystal of over 24 atoms, and those with Pr, Nd or a noble gas. Eleven electron barriers with those metals, seven of them Cr's, were then 0.77 eV off, or 0.43 without Cr on BN, which was 2.2 eV too low. Three more were stopped unfinished.", "properties": {"electron barrier": {"bar": "missed, with an error in a change of substrate of 0.63 eV, against a bar of 0.40 and 1.31 for predicting no change", "least_change_taken_as_resolved": "0.65 eV"}, "hole barrier": {"bar": "missed, with an error in a change of substrate of 0.80 eV, against a bar of 0.40 and 1.71 for predicting no change", "least_change_taken_as_resolved": "0.8 eV"}}, "failed": {"a barrier's change between two metals on one substrate": "an error of 0.44 eV, against a bar of 0.40 and 0.38 for predicting no change", "work of separation": "an error in a change of 1.04 J/m², against a bar of 0.45 and 0.54 for predicting no change"}}, "known_limit": "Against measurements of liquid metals on crystals with a gap, this method's works of separation did worse than predicting no change. They are those of ideal, clean faces, and can be many times the measured ones, above all on diamond, SiC and nitrides.", "warnings": ["Nothing tests how far the two crystals would react in time, or whether this interface could be grown. Other faces, endings or oxygen contents can give very different values."], "caution": "Some of these results are doubtful; see the notes after them.", "substrate": {"formula": "PbTiO3", "space_group": "P4mm", "lattice_lengths_A": [3.895, 3.895, 4.133], "face": "(100)", "cells_in_the_ending": 1, "outer_planes_before_relaxing": "TiO₂, PbO at 1.9 Å", "on_the_relaxed_bare_face": "each element's outermost atom lies at a depth of 0.0 Å for O, 0.2 Å for Ti and 1.7 Å for Pb", "hse06_gap_eV": 2.86, "r2scan_rvv10_gap_without_spin_orbit_coupling_eV": 2.0, "spin_orbit_coupling_included": true, "bare_ionisation_energy_eV": 6.2, "bare_electron_affinity_eV": 3.35}, "film": {"formula": "TiSi2", "space_group": "Cmcm", "lattice_lengths_A": [3.522, 13.501, 3.563], "face": "(010)", "cells_in_the_ending": 1, "outer_planes_before_relaxing": "Ti, Si at 0.6 Å, Si at 2.2 Å, Ti at 2.8 Å", "on_the_relaxed_bare_face": "each element's outermost atom lies at a depth of 0.0 Å for Ti and 0.2 Å for Si", "note": "The lattice lengths are the unstrained crystal's, and the bare levels the strained film's.", "bare_work_function_eV": 3.63}, "fit": "5 cells of TiSi₂(010) on 4 of PbTiO₃(100), with [201] along [010], in 64.4 Å² and 160 atoms; the film is strained by +4.0% and −1.4% in the plane and −0.4% along its normal", "values": {"electron_barrier_eV": 0.42, "hole_barrier_eV": 2.44, "work_of_separation_J_per_m2": 2.0, "shortest_distance_across_A": 1.98, "interface_dipole_eV": -0.14}, "standard_errors": {"work_of_separation_J_per_m2": 0.12, "electron_barrier_eV": 0.21, "hole_barrier_eV": 0.21, "interface_dipole_eV": 0.33, "shortest_distance_across_A": 0.12}, "definitions": {"electron_barrier_eV": "The substrate's conduction edge less the Fermi level.", "hole_barrier_eV": "The Fermi level less the substrate's valence edge.", "work_of_separation_J_per_m2": "The energy to part the interface into two relaxed slabs, with the film still strained.", "shortest_distance_across_A": "The shortest distance between an atom of the substrate and one of the film.", "interface_dipole_eV": "How far joining raises the film's levels against the substrate's, from where a common vacuum level puts them.", "standard_errors": "Rough allowances for tied endings, a field in a slab, charge in r²SCAN's bands or a semimetal's gap on the k-mesh. They aren't statistical, and leave out the method's own error."}, "search": ["the learned potential PET-MAD, with D3's dispersion, relaxed 48 placings of 6 pairs of endings, and has a work of separation of 2.17 J/m² for this one", "PbTiO₃ ends, before relaxing and in one cell of its face, in TiO₂, PbO at 1.9 Å", "TiSi₂ ends, before relaxing and in one cell of its face, in Ti, Si at 0.6 Å, Si at 2.2 Å, Ti at 2.8 Å"], "other_endings": ["in the same DFT with TiSi₂ ending in Si, Ti at 0.6 Å, Si₂ at 2.6 Å, which ranks 0.14 J/m² behind: electron barrier 0.53 eV, hole barrier 2.33 eV, dipole +0.39 eV and work of separation 1.76 J/m², with a bare work function of 4.27 eV for TiSi₂ and Si–O nearest across (its joined cell's furthest atom, of Si, moved 0.79 Å)", "in the same DFT with PbTiO₃ ending in PbO, TiO₂ at 1.9 Å, which ranks 0.88 J/m² behind: electron barrier 0.29 eV, hole barrier 2.57 eV, dipole +1.02 eV and work of separation 1.13 J/m², with a bare ionisation energy of 5.18 eV for PbTiO₃ and Ti–O nearest across (its joined cell's furthest atom, of O, moved 0.46 Å; less sure, for charge in r²SCAN's own bands)", "another pair of endings ties with the first, in this ranking or in the potential's alone, so its values could have come first"], "bonding": "shortest distance across 1.98 Å (Ti–O, the film's atom first); contacts within 1.17 times their covalent radii and 0.7 Å of both atoms' shortest: Ti–O 14.0 per nm² at 1.98–2.55 Å, Ti–Ti 3.1 per nm² at 2.59–2.72 Å, Si–Ti 4.7 per nm² at 2.62–3.11 Å", "structure": {"cell_A": [[7.791, 0.0, 0.0], [0.0, 8.266, 0.0], [0.0, 0.0, 44.8]], "symbols": "Pb O Ti O O Pb O Ti O O Pb O Ti O O Pb O Ti O O Pb O Ti O O Pb O Ti O O Pb O Ti O O Pb O Ti O O Pb O Ti O O Pb O Ti O O Pb O Ti O O Pb O Ti O O Pb O Ti O O Pb O Ti O O Pb O Ti O O Pb O Ti O O Pb O Ti O O Pb O Ti O O Pb O Ti O O Pb O Ti O O Si Si Ti Si Si Ti Si Si Ti Si Si Ti Si Si Ti Si Si Ti Si Si Ti Si Si Ti Si Si Ti Si Si Ti Si Si Ti Si Si Ti Si Si Ti Si Si Ti Si Si Ti Si Si Ti Si Si Ti Si Si Ti Si Si Ti Si Si Ti", "substrate_atoms": 100, "positions_from_the_learned_potential_A": [[0.01, 8.09, 6.98], [1.95, 2.58, 6.97], [1.95, 2.21, 8.82], [1.94, 0.44, 8.83], [7.79, 2.58, 8.85], [0.01, 8.25, 10.84], [1.94, 2.56, 10.82], [1.95, 2.23, 12.75], [1.95, 0.44, 12.75], [0.0, 2.54, 12.75], [0.0, 0.02, 14.7], [1.95, 2.54, 14.7], [1.95, 2.23, 16.65], [1.95, 0.44, 16.65], [0.0, 2.54, 16.65], [0.0, 0.02, 18.6], [1.95, 2.54, 18.6], [1.93, 2.22, 20.55], [1.93, 0.44, 20.58], [7.77, 2.54, 20.53], [0.14, 0.07, 22.52], [1.83, 2.53, 22.53], [1.67, 2.43, 24.58], [1.92, 0.42, 24.63], [7.55, 2.53, 24.61], [0.01, 3.96, 6.98], [1.95, 6.71, 6.97], [1.95, 6.35, 8.82], [1.94, 4.57, 8.83], [7.79, 6.71, 8.85], [0.01, 4.12, 10.84], [1.94, 6.69, 10.82], [1.95, 6.36, 12.75], [1.95, 4.58, 12.75], [0.0, 6.68, 12.75], [0.0, 4.15, 14.7], [1.95, 6.68, 14.7], [1.95, 6.36, 16.65], [1.95, 4.58, 16.65], [0.0, 6.68, 16.65], [0.0, 4.15, 18.6], [1.95, 6.68, 18.6], [1.96, 6.42, 20.56], [1.92, 4.61, 20.57], [0.03, 6.7, 20.59], [0.0, 4.21, 22.31], [2.05, 6.71, 22.54], [2.19, 6.63, 24.59], [1.97, 4.58, 24.82], [0.13, 6.35, 24.49], [3.9, 8.09, 6.98], [5.84, 2.58, 6.97], [5.85, 2.21, 8.82], [5.84, 0.44, 8.83], [3.89, 2.58, 8.85], [3.9, 8.25, 10.84], [5.84, 2.56, 10.82], [5.84, 2.23, 12.75], [5.84, 0.44, 12.75], [3.9, 2.54, 12.75], [3.9, 0.02, 14.7], [5.84, 2.54, 14.7], [5.84, 2.23, 16.65], [5.84, 0.44, 16.65], [3.9, 2.54, 16.65], [3.9, 0.02, 18.6], [5.84, 2.54, 18.6], [5.82, 2.18, 20.5], [5.84, 0.41, 20.44], [3.87, 2.55, 20.57], [3.96, 0.04, 22.51], [5.82, 2.24, 22.43], [5.59, 2.44, 24.25], [5.65, 0.74, 25.05], [3.72, 2.77, 24.51], [3.9, 3.96, 6.98], [5.84, 6.71, 6.97], [5.85, 6.35, 8.82], [5.84, 4.57, 8.83], [3.89, 6.71, 8.85], [3.9, 4.12, 10.84], [5.84, 6.69, 10.82], [5.84, 6.36, 12.75], [5.84, 4.58, 12.75], [3.9, 6.68, 12.75], [3.9, 4.15, 14.7], [5.84, 6.68, 14.7], [5.84, 6.36, 16.65], [5.84, 4.58, 16.65], [3.9, 6.68, 16.65], [3.9, 4.15, 18.6], [5.84, 6.68, 18.6], [5.86, 6.41, 20.53], [5.86, 4.62, 20.65], [3.92, 6.7, 20.58], [3.68, 4.23, 22.41], [5.93, 6.87, 22.48], [6.05, 6.14, 24.26], [5.76, 4.43, 23.95], [4.17, 6.74, 24.52], [2.73, 2.13, 37.83], [1.95, 4.6, 37.81], [1.17, 2.95, 35.81], [3.51, 3.78, 35.3], [7.4, 3.78, 33.72], [1.95, 4.6, 33.11], [1.17, 2.96, 31.18], [3.51, 3.79, 31.14], [2.74, 2.16, 29.23], [1.96, 4.6, 28.58], [1.28, 2.83, 27.18], [0.53, 5.32, 26.29], [4.29, 5.44, 37.83], [3.51, 7.91, 37.81], [2.73, 6.26, 35.81], [5.06, 7.08, 35.3], [1.17, 7.08, 33.72], [3.51, 7.91, 33.11], [2.73, 6.25, 31.18], [5.07, 7.09, 31.13], [4.29, 5.43, 29.15], [3.49, 7.94, 28.71], [2.68, 6.34, 27.16], [1.93, 0.44, 26.62], [5.84, 0.48, 37.83], [5.07, 2.95, 37.81], [4.28, 1.3, 35.81], [6.62, 2.13, 35.3], [2.73, 2.12, 33.72], [5.07, 2.95, 33.11], [4.29, 1.31, 31.19], [6.62, 2.13, 31.12], [5.84, 0.47, 29.2], [5.09, 3.01, 28.56], [4.2, 1.4, 27.16], [3.4, 3.85, 26.26], [7.4, 3.78, 37.83], [6.63, 6.26, 37.81], [5.84, 4.6, 35.81], [0.39, 5.43, 35.3], [4.29, 5.43, 33.72], [6.62, 6.26, 33.11], [5.85, 4.61, 31.16], [0.39, 5.42, 31.13], [7.4, 3.79, 29.15], [6.6, 6.22, 28.57], [5.84, 4.64, 26.85], [4.93, 7.37, 26.39], [1.17, 7.09, 37.83], [0.39, 1.3, 37.81], [7.4, 7.91, 35.81], [1.95, 0.47, 35.3], [5.84, 0.47, 33.72], [0.39, 1.3, 33.11], [7.41, 7.91, 31.19], [1.95, 0.47, 31.14], [1.15, 7.03, 29.21], [0.4, 1.24, 28.69], [7.43, 7.82, 27.09], [6.77, 1.95, 26.55]], "relaxed_positions_A": [[0.01, 8.09, 6.98], [1.95, 2.58, 6.97], [1.95, 2.21, 8.82], [1.94, 0.44, 8.83], [7.79, 2.58, 8.85], [0.01, 8.25, 10.84], [1.94, 2.56, 10.82], [1.95, 2.23, 12.75], [1.95, 0.44, 12.75], [0.0, 2.54, 12.75], [0.0, 0.02, 14.7], [1.95, 2.54, 14.7], [1.95, 2.23, 16.65], [1.95, 0.44, 16.65], [0.0, 2.54, 16.65], [0.0, 0.02, 18.6], [1.95, 2.54, 18.6], [1.92, 2.21, 20.57], [1.94, 0.43, 20.59], [7.78, 2.53, 20.5], [0.18, 0.06, 22.65], [1.85, 2.48, 22.53], [1.67, 2.42, 24.59], [1.9, 0.42, 24.67], [7.58, 2.56, 24.56], [0.01, 3.96, 6.98], [1.95, 6.71, 6.97], [1.95, 6.35, 8.82], [1.94, 4.57, 8.83], [7.79, 6.71, 8.85], [0.01, 4.12, 10.84], [1.94, 6.69, 10.82], [1.95, 6.36, 12.75], [1.95, 4.58, 12.75], [0.0, 6.68, 12.75], [0.0, 4.15, 14.7], [1.95, 6.68, 14.7], [1.95, 6.36, 16.65], [1.95, 4.58, 16.65], [0.0, 6.68, 16.65], [0.0, 4.15, 18.6], [1.95, 6.68, 18.6], [1.94, 6.41, 20.57], [1.93, 4.62, 20.57], [0.03, 6.7, 20.58], [-0.05, 4.16, 22.38], [2.05, 6.7, 22.57], [2.23, 6.47, 24.64], [2.06, 4.56, 24.78], [0.11, 6.28, 24.54], [3.9, 8.09, 6.98], [5.84, 2.58, 6.97], [5.85, 2.21, 8.82], [5.84, 0.44, 8.83], [3.89, 2.58, 8.85], [3.9, 8.25, 10.84], [5.84, 2.56, 10.82], [5.84, 2.23, 12.75], [5.84, 0.44, 12.75], [3.9, 2.54, 12.75], [3.9, 0.02, 14.7], [5.84, 2.54, 14.7], [5.84, 2.23, 16.65], [5.84, 0.44, 16.65], [3.9, 2.54, 16.65], [3.9, 0.02, 18.6], [5.84, 2.54, 18.6], [5.82, 2.17, 20.51], [5.82, 0.4, 20.42], [3.87, 2.55, 20.55], [3.92, 0.03, 22.54], [5.85, 2.29, 22.4], [5.59, 2.37, 24.26], [5.8, 0.7, 24.95], [3.74, 2.73, 24.54], [3.9, 3.96, 6.98], [5.84, 6.71, 6.97], [5.85, 6.35, 8.82], [5.84, 4.57, 8.83], [3.89, 6.71, 8.85], [3.9, 4.12, 10.84], [5.84, 6.69, 10.82], [5.84, 6.36, 12.75], [5.84, 4.58, 12.75], [3.9, 6.68, 12.75], [3.9, 4.15, 14.7], [5.84, 6.68, 14.7], [5.84, 6.36, 16.65], [5.84, 4.58, 16.65], [3.9, 6.68, 16.65], [3.9, 4.15, 18.6], [5.84, 6.68, 18.6], [5.86, 6.43, 20.54], [5.85, 4.63, 20.65], [3.91, 6.71, 20.59], [3.71, 4.22, 22.41], [5.93, 6.88, 22.48], [6.01, 6.15, 24.24], [5.75, 4.44, 23.91], [4.18, 6.73, 24.56], [2.7, 2.11, 37.95], [1.92, 4.59, 37.92], [1.14, 2.93, 35.93], [3.47, 3.76, 35.42], [7.37, 3.76, 33.84], [1.92, 4.59, 33.23], [1.13, 2.94, 31.28], [3.47, 3.76, 31.24], [2.71, 2.12, 29.3], [1.92, 4.58, 28.65], [1.23, 2.88, 27.2], [0.34, 5.51, 26.41], [4.25, 5.42, 37.95], [3.48, 7.89, 37.92], [2.69, 6.24, 35.93], [5.03, 7.07, 35.42], [1.14, 7.07, 33.84], [3.47, 7.89, 33.23], [2.7, 6.24, 31.28], [5.04, 7.06, 31.24], [4.25, 5.4, 29.27], [3.48, 7.89, 28.73], [2.64, 6.28, 27.22], [1.91, 0.43, 26.64], [5.81, 0.46, 37.95], [5.04, 2.93, 37.92], [4.25, 1.28, 35.93], [6.59, 2.11, 35.42], [2.7, 2.11, 33.84], [5.03, 2.93, 33.23], [4.26, 1.28, 31.28], [6.59, 2.12, 31.24], [5.81, 0.46, 29.29], [5.05, 2.98, 28.61], [4.23, 1.31, 27.19], [3.46, 3.7, 26.33], [7.37, 3.77, 37.95], [6.59, 6.24, 37.92], [5.81, 4.59, 35.93], [0.36, 5.42, 35.42], [4.25, 5.42, 33.84], [6.59, 6.24, 33.23], [5.81, 4.59, 31.27], [0.36, 5.41, 31.24], [7.37, 3.77, 29.27], [6.55, 6.2, 28.6], [5.8, 4.59, 26.93], [4.89, 7.15, 26.51], [1.14, 7.07, 37.95], [0.36, 1.28, 37.92], [7.37, 7.89, 35.93], [1.91, 0.46, 35.42], [5.81, 0.46, 33.84], [0.36, 1.28, 33.23], [7.36, 7.89, 31.28], [1.92, 0.45, 31.25], [1.11, 7.05, 29.3], [0.36, 1.28, 28.71], [7.37, 7.87, 27.16], [6.74, 2.04, 26.55]], "largest_force_eV_per_A": 0.071}, "notes_on_the_results": {"warnings": ["The Fermi level has reached r²SCAN's own conduction band, whose carriers hold it back, so the barriers are less sure. The edges are read just behind the relaxed atoms."]}, "run_times": ["structure search with the learned potential PET-MAD and D3 (160 atoms): 537 s on 16 vCPUs (AMD EPYC).", "r²SCAN+rVV10 potentials and edges of a bulk crystal in our DFT code (5 atoms): 4 s on 16 vCPUs (AMD EPYC).", "HSE06 band edges of a bulk crystal in our DFT code (5 atoms): 10 s on 16 vCPUs (AMD EPYC).", "r²SCAN+rVV10 relaxation of a slab in our DFT code, 7 runs (60 to 160 atoms): 34 to 348 s each on 16 vCPUs (AMD EPYC).", "r²SCAN+rVV10 single point of a slab in our DFT code, 7 runs (60 to 160 atoms): 15 to 291 s each on 16 vCPUs (AMD EPYC, Intel Xeon)."]}